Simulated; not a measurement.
{"property": "nucleation of a metal on a surface: a small cluster, flat against heaped", "metal": "Bi", "atoms": 5, "substrate": "bare RuO₂(110)", "series": ["Bi clusters on bare RuO₂(110), by the number of atoms", "Clusters of 5 atoms on bare RuO₂(110), by the metal", "Clusters of 5 Bi atoms, by the substrate"], "slab": "The slab was cut from the bulk crystal, with 3 trilayers. The lowest is held at the bulk's places. Its cell has 108 atoms. This slab's lowest state is magnetic in r²SCAN+rVV10, and more weakly so in RPBE, which wasn't checked against a measurement.", "method": "Plane-wave PAW DFT, with a dipole correction, a 3×3 k-mesh and 0.15 eV of Gaussian smearing, from which the energies are extrapolated to none. PBEsol (cutoff 510 eV) chose the structures. r²SCAN+rVV10 (570 eV) and RPBE (510 eV) relaxed those again wherever they give a value, with no wider search. All are on r²SCAN+rVV10's lattice. In the DFT code each final energy had a search for lower electronic states with collinear spins, which doesn't try every magnetic order. There is no spin–orbit, zero-point or thermal term, and no vibrations were calculated. The free atom is in each method's lowest state, which needn't be the real atom's.", "search": "The learned potentials PET-MAD-S v1.6.0 and PET-OMat-S v1.0.0 (with D3) and a third one relaxed 470 random, grown and altered starts, and any that split or came within 4.3 Å of its periodic image was dropped. PBEsol at 450 eV on a 2×2 k-mesh shifted off Γ began to relax 24 of their low structures, and went on with 4, of which 3 had the full settings. A potential also chose some of the relaxations' steps, but every structure here ends on DFT's own forces (at most 0.06 eV/Å, or 0.08 in the other relaxed methods).", "definitions": "A cluster is heaped if an atom sits on top of others, or stands over 1.2 Å above one and clearly further from the slab, so an upright one counts. Any other is called flat, and can be tilted, puckered or even three-dimensional. Either may be a saddle. One under which a bond of the slab has parted counts apart, as reacted. Reactions, alloying and defects weren't searched for. But for their difference, the energies are of the lower of flat and heaped, and a positive binding is a gain.", "known_errors": "This method missed our own marks against measurements. In r²SCAN+rVV10, dimers' binding on metals had a median error of 47% (0.09 eV; always guessing the measured median gives 34%), too strong in 6 of 14, with the right sign in 10 of 11 changes over 0.1 eV. Lone atoms' binding, nearly all on metals, had a median error of 26% (0.53 eV; always guessing the measured median gives 15%), too strong in 21 of 26, with the right sign in 48 of 62 changes over 0.1 eV. Whether the flat cluster of six is the lower gave the observed wetting in 50 of 59 pairs, and wrongly said 'wets' in 9 and 'does not wet' in 0, while guessing that metals alone are wetted gets 50. No nitride, silica or passivated face was among these. A search of twice the effort from another seed, on 25 random pairs of this sort, ended over 0.1 eV lower for 8 of 129 structures and as much higher for 1 (by at most 1.2 eV, or 11% of that one's binding against free atoms). It found 6 forms that the first hadn't, and missed 3. With a denser mesh (and a metal one layer thicker) or a wider sheet, the binding per atom of 12 clusters of four against free atoms moved by at most 0.09 eV (2%). Heaped less flat moved by at most 0.11 eV (10% of its mean size), but for one case whose new search missed the lowest heap, by 2.0 eV.", "doubts": ["Some of these results are doubtful; see the notes after them."], "energies_eV": {"heaped less flat, for the whole cluster (positive if flat is lower)": {"PBEsol": 0.47, "r²SCAN+rVV10": 0.62, "RPBE": 0.18}, "binding per atom, against lone adatoms": {"PBEsol": 0.47, "r²SCAN+rVV10": 0.44, "RPBE": 0.51}, "binding of the last atom, against a lone adatom": {"PBEsol": 0.42, "r²SCAN+rVV10": 0.39, "RPBE": 0.46}, "binding per atom, against free atoms": {"PBEsol": 3.19, "r²SCAN+rVV10": 2.89, "RPBE": 2.22}, "binding against two clusters, of 3 and 2 atoms": {"PBEsol": -0.04, "r²SCAN+rVV10": 0.07, "RPBE": -0.01}}, "agreement_on_the_sign": {"heaped less flat, for the whole cluster (positive if flat is lower)": "all 3 methods agree", "binding per atom, against lone adatoms": "all 3 methods agree"}, "structures_in_PBEsol": {"surface_cell_ang": [[11.25, 0.0], [-4.16, 10.45]], "flat": {"shape": "a line", "raised_atoms": 0, "distances_between_neighbours_ang": [3.06, 3.07, 3.21, 3.21], "each_atom's_nearest_in_the_slab_ang": ["O 2.17", "O 2.18", "O 2.17", "O 2.18", "O 2.17"], "heights_over_the_clean_slab's_highest_atom_but_H_ang": [1.33, 1.26, 1.36, 1.26, 1.33], "largest_move_of_a_slab_atom_but_H_ang": 0.21, "bader_charge_e": 2.91, "atoms'_Hirshfeld_moments_muB": [0.0, 0.0, 0.0, 0.0, 0.0], "moment_of_the_cell_muB": 3.2, "work_function_eV": 4.04, "binding_within_the_cluster_lifted_off_and_frozen_eV": 5.91, "binding_of_that_frozen_cluster_to_the_slab_eV": 10.06, "distance_to_its_periodic_image_ang": 6.1, "atoms_from_its_middle_ang": ["Bi -5.19 3.52 0.02", "Bi -2.66 1.78 -0.05", "Bi 0.02 0.03 0.05", "Bi 2.64 -1.81 -0.05", "Bi 5.19 -3.52 0.02"], "nearest_slab_atoms_ang": ["O -4.12 5.01 -1.13", "O 6.18 -1.98 -1.13", "O 1.02 1.50 -1.19", "O -1.57 3.27 -1.21", "O 3.62 -0.25 -1.21", "Ru 1.93 -2.72 -2.52", "Ru -3.24 0.79 -2.52", "Ru -5.79 2.52 -2.46", "Ru 4.48 -4.45 -2.46", "Ru -0.65 -0.96 -2.45", "O 3.92 -2.56 -2.59", "O -3.83 2.69 -2.59", "O -6.42 4.41 -2.52", "O 6.47 -4.33 -2.52", "O 1.32 -0.83 -2.56", "O -1.26 0.92 -2.56"]}, "heaped": {"shape": "three-dimensional", "raised_atoms": 1, "distances_between_neighbours_ang": [2.97, 2.97, 2.98, 3.1, 3.1, 3.4, 3.4], "each_atom's_nearest_in_the_slab_ang": ["O 2.15", "O 2.25", "O 4.16", "O 2.14", "O 2.25"], "heights_over_the_clean_slab's_highest_atom_but_H_ang": [1.47, 1.56, 3.36, 1.47, 1.56], "largest_move_of_a_slab_atom_but_H_ang": 0.24, "bader_charge_e": 2.24, "atoms'_Hirshfeld_moments_muB": [0.0, 0.0, 0.0, 0.0, 0.0], "moment_of_the_cell_muB": 2.0, "work_function_eV": 4.23, "binding_within_the_cluster_lifted_off_and_frozen_eV": 9.84, "binding_of_that_frozen_cluster_to_the_slab_eV": 5.66, "distance_to_its_periodic_image_ang": 6.5, "atoms_from_its_middle_ang": ["Bi 1.11 -2.34 -0.41", "Bi -0.28 2.24 -0.33", "Bi -0.43 -0.64 1.48", "Bi -2.58 0.16 -0.41", "Bi 2.19 0.57 -0.33"], "nearest_slab_atoms_ang": ["O -2.91 -1.48 -1.75", "O -0.30 -3.26 -1.75", "O 3.20 1.94 -1.80", "O 0.62 3.69 -1.80", "O 2.06 -2.56 -3.05", "O -3.14 0.97 -3.05", "Ru 1.44 -0.65 -2.94", "Ru -1.14 1.09 -2.94", "O 0.85 1.25 -3.00", "O -1.77 2.98 -3.00", "O 3.42 -0.55 -3.00", "Ru 0.95 -4.16 -3.05", "Ru -4.22 -0.66 -3.05", "O -5.48 0.21 -1.93", "O 2.23 -5.01 -1.93", "O -0.53 -0.79 -2.91"]}}, "lone_adatom": {"binding_against_the_free_atom_eV": {"PBEsol": 2.73, "r²SCAN+rVV10": 2.45, "RPBE": 1.7}, "in_PBEsol": {"each_atom's_nearest_in_the_slab_ang": ["O 2.13, O 2.25"], "heights_over_the_clean_slab's_highest_atom_but_H_ang": [1.01], "largest_move_of_a_slab_atom_but_H_ang": 0.27, "bader_charge_e": 1.07, "atoms'_Hirshfeld_moments_muB": [0.0], "moment_of_the_cell_muB": 5.1, "work_function_eV": 4.62}}, "free_atom's_unpaired_electrons": {"PBEsol": 3.0, "r²SCAN+rVV10": 3.0, "RPBE": 3.0}, "clean_slab_in_PBEsol": {"work_function_eV": 5.39}, "other_runs": "Those of the lone adatom, the clean slab and the other references are in this pair's record of two atoms, and each smaller cluster's in its own.", "notes_on_the_results": {"doubts": ["The clean slab is magnetic in PBEsol, r²SCAN+rVV10 and RPBE, which may be an artefact, and the energies there include whatever of that magnetism the metal quenches."]}, "run_times": ["relaxations with a learned potential, and not DFT, 5 runs (113 atoms): 1 to 36 s each on one shared H100.", "search for a cluster's structures on the learned potential PET-MAD-S v1.6.0 (113 atoms): 1,055 s on 8 vCPUs (AMD EPYC).", "search for a cluster's structures on the learned potential PET-OMat-S v1.0.0 (113 atoms): 693 s on 8 vCPUs (AMD EPYC).", "PBEsol points of a first look at a cluster, in the DFT code, 12 runs (113 atoms): 13 to 20 s each on one H100.", "PBEsol points of a first look at a cluster (first steps chosen on PET-MAD-S v1.6.0, corrected to them), in the DFT code, 7 runs (113 atoms): 24 to 36 s each on one H100.", "PBEsol points of a first look at a cluster (first steps chosen on PET-OMat-S v1.0.0, corrected to them), in the DFT code, 5 runs (113 atoms): 21 to 24 s each on one H100.", "PBEsol points that relax a cluster (first steps chosen on PET-MAD-S v1.6.0, corrected to them), in the DFT code (113 atoms): 40 s on one H100.", "PBEsol points that relax a cluster (first steps chosen on PET-OMat-S v1.0.0, corrected to them), in the DFT code (113 atoms): 26 s on one H100.", "PBEsol points that relax a cluster, with the search for lower states (first steps chosen on PET-MAD-S v1.6.0, corrected to them), in the DFT code, 2 runs (113 atoms): 67 to 68 s each on one H100.", "PBEsol points that relax a cluster, with the search for lower states (first steps chosen on PET-OMat-S v1.0.0, corrected to them), in the DFT code (113 atoms): 47 s on one H100.", "r²SCAN+rVV10 points that relax a cluster, with the search for lower states (first steps chosen on PET-MAD-S v1.6.0, corrected to them), in the DFT code (113 atoms): 60 s on one H100.", "RPBE points that relax a cluster, with the search for lower states (first steps chosen on PET-MAD-S v1.6.0, corrected to them), in the DFT code (113 atoms): 82 s on one H100.", "PBEsol single points of a cluster lifted off its slab, with the search for lower states, in the DFT code, 2 runs (5 atoms): 13 to 23 s each on one H100.", "r²SCAN+rVV10 points that relax a cluster, with the search for lower states (first steps chosen on PET-OMat-S v1.0.0, corrected to them), in the DFT code (113 atoms): 67 s on one H100.", "RPBE points that relax a cluster, with the search for lower states (first steps chosen on PET-OMat-S v1.0.0, corrected to them), in the DFT code (113 atoms): 62 s on one H100."]}